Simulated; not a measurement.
{"property": "wetting of a surface by a metal: the energies of its first pseudomorphic layers", "metal": "V", "substrate": "Pd(100)", "series": ["Whole layers on Pd(100), by the metal", "Whole layers of V, by the substrate"], "slab": "The slab was cut from the bulk crystal, and its lowest 2 atoms are held. Its cell has 9 atoms.", "method": "Plane-wave PAW DFT, with a dipole correction, a 17×17 k-mesh and 0.15 eV of Gaussian smearing, from which the energies are extrapolated to none. r²SCAN+rVV10 (cutoff 450 eV) chose the structures. PBEsol (420 eV), rev-vdW-DF2 (420 eV) and RPBE (420 eV) relaxed those again wherever they give a value, with no wider search. Each of these has its own lattice constant. In the DFT code each final energy had a search for lower electronic states with collinear spins, which doesn't try every magnetic order. There is no spin–orbit, zero-point or thermal term, and no vibrations were calculated. The free atom is in each method's lowest state, which needn't be the real atom's.", "search": "Each layer has one atom in the face's smallest cell. It was relaxed from each deep hollow of the best stack so far. Each method then relaxed the best again from a shifted start with no symmetry, while the other places may be saddles. The buried layer began as the first, with its atom and the substrate's top one swapped. The face's smallest cell allows nothing with a longer period, such as a slightly denser or looser layer, a dislocation, a ripple, or an alloy or antiferromagnetic order within a layer, any of which could lie lower. The clean face is unreconstructed too, which favours wetting where the real one reconstructs.", "definitions": "A layer's energy is the best stack's with it less the best without it, for each atom, over the unstrained bulk metal. If the first is negative, a whole layer is lower than large islands on this bare surface, so the metal wets it in equilibrium. If it's positive, this pseudomorphic layer alone doesn't wet.", "known_errors": "This method missed our own mark against measurements. In r²SCAN+rVV10 the first layer's sign gave the observed growth in 29 of 35 pairs, and wrongly said 'wets' in 1 and 'does not wet' in 5, while guessing that metals alone are wetted gets 29. Most of the latter misses are cobalt's. Real growth needn't be in equilibrium, and no nitride or carbide was among those pairs. On twelve of their own faces, metals' layers, which should be zero, were within 0.04 eV of it (about 1% of their cohesive energies). The smallest cell can hold a layer that isn't stable. Growing a stack layer by layer can miss a lower one. ", "doubts": ["Some of these results are doubtful; see the notes after them."], "layers'_energies_over_the_bulk_metal_eV": {"layer 1": {"r²SCAN+rVV10": 0.06, "PBEsol": 0.38, "rev-vdW-DF2": 0.42, "RPBE": 0.38}, "layer 2": {"r²SCAN+rVV10": -0.11, "PBEsol": -0.33, "rev-vdW-DF2": -0.37, "RPBE": -0.21}, "layer 3": {"r²SCAN+rVV10": 0.26, "PBEsol": 0.19, "rev-vdW-DF2": 0.17, "RPBE": 0.11}}, "agreement_on_the_sign": {"layer 1": "all 4 methods agree", "layer 2": "all 4 methods agree", "layer 3": "all 4 methods agree"}, "first_layer's_change_of_the_surface_energy_J_per_m2": {"r²SCAN+rVV10": 0.13, "PBEsol": 0.8, "rev-vdW-DF2": 0.87, "RPBE": 0.77}, "first_layer's_binding_against_free_atoms_eV": {"r²SCAN+rVV10": 4.85, "PBEsol": 5.6, "rev-vdW-DF2": 5.15, "RPBE": 4.45}, "first_layer_buried_under_the_substrate's_top_layer_over_lying_on_it_eV": {"r²SCAN+rVV10": -1.08, "PBEsol": -1.45, "rev-vdW-DF2": -1.45, "RPBE": -1.33}, "free_atom's_unpaired_electrons": {"r²SCAN+rVV10": 5.0, "PBEsol": 5.0, "rev-vdW-DF2": 5.0, "RPBE": 5.0}, "bulk_metal_cohesive_energy_eV": {"r²SCAN+rVV10": 4.91, "PBEsol": 5.97, "rev-vdW-DF2": 5.56, "RPBE": 4.83}, "in_r²SCAN+rVV10": {"surface_cell_ang": [[2.751, 0.0], [0.0, 2.751]], "bulk_metal": "bcc, with a = 2.975 Å", "principal_strains_of_the_layers_percent": {"against its own bcc (100)": [-7.5, -7.5], "against fcc (100) at the same volume per atom": [3.8, 3.8]}, "clean_slab": {"work_function_eV": 5.13}, "with 1 layer": {"neighbours_beneath_from_the_first_layer_up": ["4 Pd at 2.61 Å, and straight above Pd at a depth of 3.77 Å"], "bader_charges_from_the_first_layer_up_e": [0.65], "Hirshfeld_moments_from_the_first_layer_up_muB": [-3.0], "top_layer's_d_band_centre_within_-10_to_8_eV_of_the_Fermi_level_eV": 0.58, "work_function_eV": 4.17, "atoms_ang": ["Pd 0.000 0.000 2.000", "Pd 1.376 1.376 3.945", "Pd 0.000 0.000 5.886", "Pd 1.376 1.376 7.841", "Pd 0.000 0.000 9.793", "Pd 1.376 1.376 11.739", "Pd 0.000 0.000 13.686", "Pd 1.376 1.376 15.654", "Pd 0.000 0.000 17.690", "V 1.376 1.376 19.427"]}, "with 2 layers": {"neighbours_beneath_from_the_first_layer_up": ["3 Pd at 2.63 Å and 1 Pd at 2.64 Å, and straight above Pd at a depth of 3.80 Å", "1 V at 2.44 Å, 2 V at 2.64 Å and 1 V at 2.82 Å"], "bader_charges_from_the_first_layer_up_e": [0.5, 0.05], "Hirshfeld_moments_from_the_first_layer_up_muB": [-0.63, 2.18], "top_layer's_d_band_centre_within_-10_to_8_eV_of_the_Fermi_level_eV": 0.61, "work_function_eV": 3.63, "atoms_ang": ["Pd 0.000 0.000 2.000", "Pd 1.376 1.376 3.945", "Pd 0.002 0.001 5.885", "Pd 1.378 1.378 7.840", "Pd 0.004 0.004 9.793", "Pd 1.381 1.380 11.740", "Pd 0.007 0.005 13.685", "Pd 1.385 1.382 15.650", "Pd 0.011 0.007 17.679", "V 1.392 1.386 19.453", "V 2.948 2.946 21.219"]}, "with 3 layers": {"neighbours_beneath_from_the_first_layer_up": ["4 Pd at 2.61 Å, and straight above Pd at a depth of 3.78 Å", "4 V at 2.55 Å, and straight above Pd at a depth of 3.39 Å", "4 V at 2.52 Å, and straight above V at a depth of 3.25 Å"], "bader_charges_from_the_first_layer_up_e": [0.46, 0.08, 0.0], "Hirshfeld_moments_from_the_first_layer_up_muB": [0.07, -0.21, 1.56], "top_layer's_d_band_centre_within_-10_to_8_eV_of_the_Fermi_level_eV": 0.74, "work_function_eV": 3.7, "atoms_ang": ["Pd 0.000 0.000 2.000", "Pd 1.376 1.376 3.945", "Pd 0.000 0.000 5.885", "Pd 1.376 1.376 7.840", "Pd 0.000 0.001 9.793", "Pd 1.376 1.377 11.741", "Pd 0.001 0.001 13.686", "Pd 1.376 1.377 15.648", "Pd 0.001 0.002 17.681", "V 1.376 1.377 19.426", "V 2.753 2.753 21.073", "V 4.129 4.128 22.680"]}, "with the buried layer": {"top_atoms_ang": ["Pd 0.000 0.000 13.704", "Pd 1.376 1.376 15.725", "V 0.000 0.000 17.515", "Pd 1.376 1.376 19.266"]}}, "notes_on_the_results": {"doubts": ["The program questioned the state or energy of the stack of 2 in RPBE (unconfirmed_state), the stack of 3 in RPBE (unconfirmed_state), the buried layer in RPBE (unconfirmed_state), the free atom in PBEsol (fractionally_occupied_shell), the free atom in rev-vdW-DF2 (fractionally_occupied_shell) and the clean slab in RPBE (unconfirmed_state).", "The clean slab is magnetic in r²SCAN+rVV10 and RPBE, which may be an artefact, and the energies there include whatever of that magnetism the metal quenches."]}, "run_times": ["r²SCAN+rVV10 relaxation of a bulk metal in the DFT code, 2 runs (1 atoms): 9 to 10 s each on 8 vCPUs (AMD EPYC).", "r²SCAN+rVV10 relaxation of a clean slab (9 atoms): 262 s on 16 vCPUs (AMD EPYC).", "r²SCAN+rVV10 relaxation of whole layers, with the search for lower states, in the DFT code, 12 runs (10 to 12 atoms): 180 to 1,450 s each on 8 vCPUs (AMD EPYC).", "r²SCAN+rVV10 relaxation of whole layers from a shifted start, with no symmetry, in the DFT code, 8 runs (10 to 12 atoms): 157 to 1,014 s each on 8 vCPUs (AMD EPYC, Intel Xeon).", "PBEsol relaxation of a bulk metal in the DFT code, 2 runs (1 atoms): 7 to 11 s each on 8 vCPUs (AMD EPYC).", "PBEsol relaxation of a clean slab (9 atoms): 21 s on 16 vCPUs (AMD EPYC).", "PBEsol relaxation of whole layers, with the search for lower states, in the DFT code, 5 runs (10 to 12 atoms): 173 to 528 s each on 8 vCPUs (AMD EPYC, Intel Xeon).", "PBEsol relaxation of whole layers from a shifted start, with no symmetry, in the DFT code, 4 runs (10 to 12 atoms): 71 to 196 s each on 8 vCPUs (AMD EPYC).", "rev-vdW-DF2 relaxation of a bulk metal in the DFT code, 2 runs (1 atoms): 9 to 11 s each on 8 vCPUs (AMD EPYC).", "rev-vdW-DF2 relaxation of a clean slab (9 atoms): 27 s on 16 vCPUs (AMD EPYC).", "rev-vdW-DF2 relaxation of whole layers, with the search for lower states, in the DFT code, 4 runs (10 to 12 atoms): 133 to 480 s each on 8 vCPUs (AMD EPYC).", "rev-vdW-DF2 relaxation of whole layers from a shifted start, with no symmetry, in the DFT code, 4 runs (10 to 12 atoms): 67 to 306 s each on 8 vCPUs (AMD EPYC).", "RPBE relaxation of a bulk metal in the DFT code, 2 runs (1 atoms): 10 to 12 s each on 8 vCPUs (AMD EPYC).", "RPBE relaxation of a clean slab (9 atoms): 18 s on 16 vCPUs (AMD EPYC).", "RPBE relaxation of whole layers, with the search for lower states, in the DFT code, 4 runs (10 to 12 atoms): 96 to 795 s each on 8 vCPUs (AMD EPYC).", "RPBE relaxation of whole layers from a shifted start, with no symmetry, in the DFT code, 4 runs (10 to 12 atoms): 140 to 479 s each on 8 vCPUs (AMD EPYC).", "r²SCAN+rVV10 single point of a clean slab, with the search for lower states, in the DFT code (9 atoms): 216 s on 16 vCPUs (AMD EPYC).", "r²SCAN+rVV10 states of a free atom in the DFT code (1 atoms): 68 s on 8 vCPUs (AMD EPYC).", "PBEsol single point of a clean slab, with the search for lower states, in the DFT code (9 atoms): 96 s on 16 vCPUs (AMD EPYC).", "PBEsol states of a free atom in the DFT code (1 atoms): 22 s on 8 vCPUs (AMD EPYC).", "rev-vdW-DF2 single point of a clean slab, with the search for lower states, in the DFT code (9 atoms): 69 s on 16 vCPUs (AMD EPYC).", "rev-vdW-DF2 states of a free atom in the DFT code (1 atoms): 48 s on 8 vCPUs (AMD EPYC).", "RPBE single point of a clean slab, with the search for lower states, in the DFT code (9 atoms): 121 s on 16 vCPUs (AMD EPYC).", "RPBE states of a free atom in the DFT code (1 atoms): 31 s on 8 vCPUs (AMD EPYC)."]}